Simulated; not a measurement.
{"series": "Thermal ALD from MoF6 and NH3", "what_changes": "the film or its face", "about": "These values are gathered from the members' own records, and the series may have further members that aren't given here. A pair of members is compared in the methods that have both. The methods disagree on it if two put it in opposite orders, each by more than any stated margin, and it's otherwise too close to tell if one is within that margin. Signs are counted likewise. A percentage is null where the mean size is within the margin. Agreement between methods doesn't show that they're right.", "quantities": [{"quantity": "the lowest temperature at which the film grows, limited or not, in K", "methods_and_checks": ["Our own mean-field simulations of thermal ALD on one face of the film, every 25 °C from 50 to 650 °C, with rate constants from plane-wave DFT: rev-vdW-DF2's structures and vibrations, and each functional's single points. Doses are 10 Pa of the precursor for 2 s and 100 Pa of each co-reactant for 10 s. optB88-vdW is close kin to rev-vdW-DF2, and RPBE has no dispersion, which can give a molecule a false barrier to landing. The model has only the film's own surface and buries free carbon only where a quantity says so, so it can miss the decomposition that ends a real window. It assumes that by-products never return, so that an uphill cycle can run, that a dose of Si or B limits itself, and that just one layer of a compound film can react in a cycle, and mixes freely. It also assumes that H and a co-reactant's own species don't crowd the precursor's, though in DFT's layers they do. Many windows rest on that, so a note gives rev-vdW-DF2's value with shared crowding where it differs. Each cycle has its own list of steps, whose choice can change a carbon-bearing precursor's growth hundreds of times, and decide whether there is any. A full layer can jam, since a step's products need their whole size in it, which can give a false lack of growth. Growth can be very sensitive to those sizes: making one residue 7% smaller cut one cycle's a hundredfold, and giving fragments that differ only in H their own sizes, in place of one, moved some onsets by over 200 K, in several functionals alike. Growth counts as the film's where it's near its composition, the precursor doesn't go on depositing with its residues, and no one foreign solid stays favoured, with over one atom a nm² of its foreign elements on the face, through all the doses (in unlimited growth, the precursor's) of the last cycle, or of most of the last ones where they swing. One usually is after some dose, so a real film may be impure. Growth doesn't count as self-limited where a longer dose of the precursor, or of a co-reactant with Al or Zn, was found to raise the deposit steeply, to several layers. All four functionals put every checked deposition from a halide, a carbonyl or RuO4 too far uphill, by about half of its enthalpy's mean size, so a lack of growth, or etching, may be false even where they agree. This model missed our pass mark against published processes (70% of each outcome right, and temperatures within 50 K, better than guessing their median and 75% in order). So did an earlier version, whose cases guided its changes. It ran at its own doses, on flat faces, and is fitted to no case, but wasn't built blind to any. Growth counted, self-limited or not, at any temperature that the paper tried, unless one foreign solid stayed favoured. The figures are rev-vdW-DF2's. Its new cases are too few for a pass. Of 6 processes that grew the metal, it grew it in 3, but all of those are just old cases with one more dose. In 6 that grew an oxide or a nitride, it grew no metal, but nothing else either. For 7 precursors, its temperatures of decomposition were a mean 219 K from the published ones (42% of the absolute temperature; +162 K with its sign), or 120 K (23%; +40 K) if their carbon can become graphite, against 85 K for guessing their median. Many of the published ones are only upper bounds, and one is disputed. On the old cases, which are no test of the changes, it grew the metal in 19 of the 24 that did (RPBE in 4, and rev-vdW-DF2 in 2 if every adsorbate crowds every other), and wrongly in 3 of the 11 that didn't. It was off by 78 K (16%; +58 K) in 18 lowest reported temperatures of growth, against 47 K for guessing, and by 267 K (50%; +255 K) in 8 of decomposition, or 126 K (24%; +37 K) with graphite, against 86 K. Temperatures outside 50 to 650 °C count as those ends, and without graphite 9 of the 15 precursors didn't decompose below 650 °C. Most of the processes that grew the metal burn the ligands of Ru, Rh or Ir, and none confirms the model's growth from a chloride, or of a silicide or an aluminide. The model also missed our pass mark on published processes for Co, Cu, Ni, Pt, W and four nitrides, with no silicide or aluminide among them. They were listed beforehand, but the model was then changed after runs on closely related cycles, and a few weren't calculated. In rev-vdW-DF2 it grew the metal in 13 of 15 that did (7 if every adsorbate crowds every other, and 4 in RPBE), though two of those were only a Cu precursor's own decomposition. The count stayed at 13 until more of nitrogen's steps were added, which made it 14, but that came after these results had been seen, so the gain is no test. It grew the metal in just 2 of 12 more that had been set aside as poorer tests. It grew a conducting nitride in 2 of 10 that did, and only from 450 °C. Of 28 that gave an oxide, another nitride or nothing, it wrongly grew the conductor in 11 (4 with that crowding), and nothing in 14. With O₂ or O₃ as the only co-reactant, all 12 processes of Co, Cu, Ni and W really gave oxides, but it gave the metal in 7. It was off by a mean 122 K (23% of the absolute temperature; +89 K with its sign) in 11 lowest reported temperatures of growth, most of all on the nitrides, against 79 K for guessing their median. In 11 temperatures of decomposition, many only bounds and none on Cu or Ni, it was off by 264 K (51%; +264 K), or 135 K (26%; +84 K) with graphite, against 66 K. Those figures count as 650 °C the 2 that didn't grow below that, and the 7 that didn't decompose (1 with graphite)."], "members": [{"member": "Mo(110)", "note": "None up to 923 K in RPBE. With shared crowding, none. At 475 °C rev-vdW-DF2 favours solid MoN after NH3, by 0.17 eV an atom. The model keeps such atoms on top, for another dose to remove, so a real film may be less pure, or that solid. Up to 400 °C the film is etched as MoF4 in only some functionals (350 to 400 °C in RPBE), so that may be their error.", "rev-vdW-DF2": 748.0, "r²SCAN+rVV10": 823.0, "optB88-vdW": 773.0}, {"member": "Mo(111)", "note": "None up to 923 K in rev-vdW-DF2, r²SCAN+rVV10, optB88-vdW and RPBE. Near or below the simulated amounts of F* and N*, DFT's layers rebuild the face or react, so their saturation is unsure, and a real face may go on reacting."}, {"member": "Mo(321)", "note": "None up to 923 K in RPBE. With shared crowding, 773 K. At 425 °C rev-vdW-DF2 favours solid Mo2N after NH3, by 0.04 eV an atom. The model keeps such atoms on top, for another dose to remove, so a real film may be less pure, or that solid. In the model all sites are alike, and each fragment and top has the best place that was found, so on this face every site can act as the step's edge, and the terraces have no paths of their own. Up to 400 °C the film is etched as MoF5 in only some functionals (350 °C in rev-vdW-DF2; 325 to 400 °C in optB88-vdW; 250 to 375 °C in RPBE), so that may be their error. Up to 400 °C the film is etched as MoF4 in only some functionals (400 °C in RPBE), so that may be their error. Near or below the simulated amounts of N*, DFT's layers rebuild the face or react, so their saturation is unsure, and a real face may go on reacting.", "rev-vdW-DF2": 698.0, "r²SCAN+rVV10": 723.0, "optB88-vdW": 723.0}, {"member": "β-Mo₂N(001)", "note": "None up to 923 K in rev-vdW-DF2, r²SCAN+rVV10, optB88-vdW and RPBE. On a nitride the model has only some of the states through which a real cycle may run, and the metal has to lose its halogens and organic ligands before it joins the film. That can decide the outcome, so a lack of growth may be false. In rev-vdW-DF2 a deposit of another composition grows at 625 to 650 °C, which doesn't count as the film. At 625 °C the solids gain 0.94 N for each Mo. Near or below the simulated amounts of N*, DFT's layers rebuild the face or react, so their saturation is unsure, and a real face may go on reacting."}], "agreement": {"margin": 25.0, "all methods": {"on_each_member's_sign": {"agree": 2, "disagree": 0}, "on_each_pair's_order": {"agree": 1, "disagree": 0}}, "r²SCAN+rVV10 against rev-vdW-DF2": {"on_each_member's_sign": {"agree": 2, "disagree": 0}, "on_each_pair's_order": {"agree": 1, "disagree": 0}, "mean_difference": 50.0, "mean_absolute_difference_as_percent_of_the_mean_size": 6.9, "mean_absolute_difference_in_changes_between_members_as_percent_of_their_mean_size": 100.0}, "optB88-vdW against rev-vdW-DF2": {"on_each_member's_sign": {"agree": 2, "disagree": 0}, "on_each_pair's_order": {"agree": 1, "disagree": 0}, "mean_difference": 25.0, "mean_absolute_difference_as_percent_of_the_mean_size": 3.5, "mean_absolute_difference_in_changes_between_members_as_percent_of_their_mean_size": 0.0}}}, {"quantity": "the width of the film's window of self-limited growth up to 400 °C, in K (25 for each temperature in it)", "methods_and_checks": ["Our own mean-field simulations of thermal ALD on one face of the film, every 25 °C from 50 to 650 °C, with rate constants from plane-wave DFT: rev-vdW-DF2's structures and vibrations, and each functional's single points. Doses are 10 Pa of the precursor for 2 s and 100 Pa of each co-reactant for 10 s. optB88-vdW is close kin to rev-vdW-DF2, and RPBE has no dispersion, which can give a molecule a false barrier to landing. The model has only the film's own surface and buries free carbon only where a quantity says so, so it can miss the decomposition that ends a real window. It assumes that by-products never return, so that an uphill cycle can run, that a dose of Si or B limits itself, and that just one layer of a compound film can react in a cycle, and mixes freely. It also assumes that H and a co-reactant's own species don't crowd the precursor's, though in DFT's layers they do. Many windows rest on that, so a note gives rev-vdW-DF2's value with shared crowding where it differs. Each cycle has its own list of steps, whose choice can change a carbon-bearing precursor's growth hundreds of times, and decide whether there is any. A full layer can jam, since a step's products need their whole size in it, which can give a false lack of growth. Growth can be very sensitive to those sizes: making one residue 7% smaller cut one cycle's a hundredfold, and giving fragments that differ only in H their own sizes, in place of one, moved some onsets by over 200 K, in several functionals alike. Growth counts as the film's where it's near its composition, the precursor doesn't go on depositing with its residues, and no one foreign solid stays favoured, with over one atom a nm² of its foreign elements on the face, through all the doses (in unlimited growth, the precursor's) of the last cycle, or of most of the last ones where they swing. One usually is after some dose, so a real film may be impure. Growth doesn't count as self-limited where a longer dose of the precursor, or of a co-reactant with Al or Zn, was found to raise the deposit steeply, to several layers. All four functionals put every checked deposition from a halide, a carbonyl or RuO4 too far uphill, by about half of its enthalpy's mean size, so a lack of growth, or etching, may be false even where they agree. This model missed our pass mark against published processes (70% of each outcome right, and temperatures within 50 K, better than guessing their median and 75% in order). So did an earlier version, whose cases guided its changes. It ran at its own doses, on flat faces, and is fitted to no case, but wasn't built blind to any. Growth counted, self-limited or not, at any temperature that the paper tried, unless one foreign solid stayed favoured. The figures are rev-vdW-DF2's. Its new cases are too few for a pass. Of 6 processes that grew the metal, it grew it in 3, but all of those are just old cases with one more dose. In 6 that grew an oxide or a nitride, it grew no metal, but nothing else either. For 7 precursors, its temperatures of decomposition were a mean 219 K from the published ones (42% of the absolute temperature; +162 K with its sign), or 120 K (23%; +40 K) if their carbon can become graphite, against 85 K for guessing their median. Many of the published ones are only upper bounds, and one is disputed. On the old cases, which are no test of the changes, it grew the metal in 19 of the 24 that did (RPBE in 4, and rev-vdW-DF2 in 2 if every adsorbate crowds every other), and wrongly in 3 of the 11 that didn't. It was off by 78 K (16%; +58 K) in 18 lowest reported temperatures of growth, against 47 K for guessing, and by 267 K (50%; +255 K) in 8 of decomposition, or 126 K (24%; +37 K) with graphite, against 86 K. Temperatures outside 50 to 650 °C count as those ends, and without graphite 9 of the 15 precursors didn't decompose below 650 °C. Most of the processes that grew the metal burn the ligands of Ru, Rh or Ir, and none confirms the model's growth from a chloride, or of a silicide or an aluminide. The model also missed our pass mark on published processes for Co, Cu, Ni, Pt, W and four nitrides, with no silicide or aluminide among them. They were listed beforehand, but the model was then changed after runs on closely related cycles, and a few weren't calculated. In rev-vdW-DF2 it grew the metal in 13 of 15 that did (7 if every adsorbate crowds every other, and 4 in RPBE), though two of those were only a Cu precursor's own decomposition. The count stayed at 13 until more of nitrogen's steps were added, which made it 14, but that came after these results had been seen, so the gain is no test. It grew the metal in just 2 of 12 more that had been set aside as poorer tests. It grew a conducting nitride in 2 of 10 that did, and only from 450 °C. Of 28 that gave an oxide, another nitride or nothing, it wrongly grew the conductor in 11 (4 with that crowding), and nothing in 14. With O₂ or O₃ as the only co-reactant, all 12 processes of Co, Cu, Ni and W really gave oxides, but it gave the metal in 7. It was off by a mean 122 K (23% of the absolute temperature; +89 K with its sign) in 11 lowest reported temperatures of growth, most of all on the nitrides, against 79 K for guessing their median. In 11 temperatures of decomposition, many only bounds and none on Cu or Ni, it was off by 264 K (51%; +264 K), or 135 K (26%; +84 K) with graphite, against 66 K. Those figures count as 650 °C the 2 that didn't grow below that, and the 7 that didn't decompose (1 with graphite)."], "members": [{"member": "Mo(110)", "note": "Up to 400 °C the film is etched as MoF4 in only some functionals (350 to 400 °C in RPBE), so that may be their error.", "rev-vdW-DF2": 0.0, "r²SCAN+rVV10": 0.0, "optB88-vdW": 0.0, "RPBE": 0.0}, {"member": "Mo(111)", "note": "Near or below the simulated amounts of F* and N*, DFT's layers rebuild the face or react, so their saturation is unsure, and a real face may go on reacting.", "rev-vdW-DF2": 0.0, "r²SCAN+rVV10": 0.0, "optB88-vdW": 0.0, "RPBE": 0.0}, {"member": "Mo(321)", "note": "In the model all sites are alike, and each fragment and top has the best place that was found, so on this face every site can act as the step's edge, and the terraces have no paths of their own. Up to 400 °C the film is etched as MoF5 in only some functionals (350 °C in rev-vdW-DF2; 325 to 400 °C in optB88-vdW; 250 to 375 °C in RPBE), so that may be their error. Up to 400 °C the film is etched as MoF4 in only some functionals (400 °C in RPBE), so that may be their error. Near or below the simulated amounts of N*, DFT's layers rebuild the face or react, so their saturation is unsure, and a real face may go on reacting.", "rev-vdW-DF2": 0.0, "r²SCAN+rVV10": 0.0, "optB88-vdW": 0.0, "RPBE": 0.0}, {"member": "β-Mo₂N(001)", "note": "On a nitride the model has only some of the states through which a real cycle may run, and the metal has to lose its halogens and organic ligands before it joins the film. That can decide the outcome, so a lack of growth may be false. In rev-vdW-DF2 a deposit of another composition grows at 625 to 650 °C, which doesn't count as the film. At 625 °C the solids gain 0.94 N for each Mo. Near or below the simulated amounts of N*, DFT's layers rebuild the face or react, so their saturation is unsure, and a real face may go on reacting.", "rev-vdW-DF2": 0.0, "r²SCAN+rVV10": 0.0, "optB88-vdW": 0.0, "RPBE": 0.0}], "agreement": {"margin": 25.0, "all methods but RPBE": {"on_each_member's_sign": {"agree": 0, "disagree": 0, "too_close_to_tell": 4}, "on_each_pair's_order": {"agree": 0, "disagree": 0, "too_close_to_tell": 6}}, "all methods": {"on_each_member's_sign": {"agree": 0, "disagree": 0, "too_close_to_tell": 4}, "on_each_pair's_order": {"agree": 0, "disagree": 0, "too_close_to_tell": 6}}, "r²SCAN+rVV10 against rev-vdW-DF2": {"on_each_member's_sign": {"agree": 0, "disagree": 0, "too_close_to_tell": 4}, "on_each_pair's_order": {"agree": 0, "disagree": 0, "too_close_to_tell": 6}, "mean_difference": 0.0, "mean_absolute_difference_as_percent_of_the_mean_size": null, "mean_absolute_difference_in_changes_between_members_as_percent_of_their_mean_size": null}, "optB88-vdW against rev-vdW-DF2": {"on_each_member's_sign": {"agree": 0, "disagree": 0, "too_close_to_tell": 4}, "on_each_pair's_order": {"agree": 0, "disagree": 0, "too_close_to_tell": 6}, "mean_difference": 0.0, "mean_absolute_difference_as_percent_of_the_mean_size": null, "mean_absolute_difference_in_changes_between_members_as_percent_of_their_mean_size": null}, "RPBE against rev-vdW-DF2": {"on_each_member's_sign": {"agree": 0, "disagree": 0, "too_close_to_tell": 4}, "on_each_pair's_order": {"agree": 0, "disagree": 0, "too_close_to_tell": 6}, "mean_difference": 0.0, "mean_absolute_difference_as_percent_of_the_mean_size": null, "mean_absolute_difference_in_changes_between_members_as_percent_of_their_mean_size": null}}}]}